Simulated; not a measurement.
{"formula": "CeCm3N4", "space_group": "Cmmm", "property": "magnetic ground state among collinear orders", "method": {"name": "r²SCAN", "program": "dft", "known_error": "On compounds of Ce, Yb and the actinides in our tests, it told rightly whether a magnet has a net moment or is an antiferromagnet in 29 of 41, and gave moments to 30 of 43 that have no magnetic order."}, "notes": ["The moments are spins alone, and a site's is that within a sphere whose radius is about 0.4 of its atom's shortest bond.", "A label such as Cm1 counts that element's sites, in the structure's order.", "The values with spin–orbit coupling rest on a further run, with no atom moved and the spins started along c. All the others leave it out.", "Nearly all the compounds of Cm from which the hull is built are copies of like elements' compounds, so a missing competing phase is likelier than usual.", "r²SCAN leaves the 4f electron of trivalent Ce at the Fermi level, which can make an insulator a metal. A partly filled 4f shell has several states in r²SCAN, and a calculation can end in one that is up to 0.1 eV per atom above the lowest.", "r²SCAN can give a metal moments that are too large, or that the real one lacks, and can choose the wrong order.", "The moment on Ce is the spin alone, without the orbital moment, which opposes the spin and is usually larger."], "caution": "Some of these results are doubtful; see the notes after them.", "values": {"magnetic_order": "antiferromagnetic", "kind_of_order_is_decided_in_this_method": true, "net_moment_μB_per_formula_unit": 0.0, "site_moments_μB": {"Ce": [0.48, -0.48], "Cm1": [6.5, -6.5], "Cm2": [6.48, -6.48], "N1": [0.07, -0.07], "N2": [0.12, -0.12, 0.09, -0.09]}, "with_spin_orbit": {"sizes_of_spin_moments_μB": {"Ce": 0.43, "Cm": 6.29}}, "without_it_on_the_same_k_points": {"sizes_of_spin_moments_μB": {"Ce": 0.46, "Cm": 6.49}}, "list_of_orders": [{"order": "the ground state's order (spins opposed in half of the Cm1–Cm2 pairs at 3.57 Å, none of the Cm2–Cm2 pairs at 3.57 Å, 1/3 at 5.05 Å, half of the Ce–Cm2 pairs at 3.57 Å and none of the Ce–Cm1 pairs at 3.57 Å)", "energy_meV_per_magnetic_atom": -3.3}, {"order": "parallel spins (0.6 μB on Ce)", "energy_meV_per_magnetic_atom": 0}, {"order": "spins opposed in half of the Cm1–Cm2 pairs at 3.57 Å, none of the Cm2–Cm2 pairs at 3.57 Å, 1/3 at 5.05 Å, half of the Ce–Cm2 pairs at 3.57 Å and all of the Ce–Cm1 pairs at 3.57 Å", "energy_meV_per_magnetic_atom": 2.6}, {"order": "spins opposed in half of the Cm1–Cm2 pairs at 3.57 Å, half of the Cm2–Cm2 pairs at 3.57 Å, all at 5.05 Å, half of the Ce–Cm2 pairs at 3.57 Å and none of the Ce–Cm1 pairs at 3.57 Å", "energy_meV_per_magnetic_atom": 12.3}]}, "structure": {"cell": {"a": 7.122, "b": 10.114, "c": 3.561}, "sites": [["Ce", "2a", 0, 0, 0], ["Cm", "2b", 0.5, 0, 0], ["Cm", "4f", 0.25, 0.25, 0.5], ["N", "4h", 0.2476, 0, 0.5], ["N", "4i", 0, 0.2481, 0]], "relaxed_in": "r²SCAN", "starting_structure": "a guess, made by putting other elements into another crystal's structure, with its cell estimated from like compounds, by learned potentials and a fit to DFT's volumes"}, "ground_state": {"method": "r²SCAN", "program": "dft", "energy_above_hull_meV_per_atom": 4}, "notes_on_the_results": {"notes": ["By their coarse meshes of k-points, the list's energies can be several meV off.", "Spins are opposed in half of the Cm1–Cm2 pairs at 3.57 Å and in none of the Cm2–Cm2 pairs at 5.04 Å. The spins form (010) layers 2.5 Å apart, two up and two down. The pairs of Cm spins that N bridges at over 140° are Cm–N–Cm at 5.04 Å (179°), all parallel; and Cm–N–Cm at 5.06 Å (179°), all opposed.", "This is the lowest state found from 19 collinear starts. The list's distances and energies, per Cm, are from rougher runs with fewer k-points, on the structure relaxed from parallel spins. With the two compared states relaxed and with the full k-points, this state lies 5.9 meV per Cm below parallel spins. The list leaves out further states, from +3.2 up."]}}